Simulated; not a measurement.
{"formula": "FrOsCl6", "space_group": "C2/c", "property": "altermagnetism and spin splitting", "method": {"name": "r²SCAN+rVV10", "program": "dft", "known_error": "Its classing of a given order agreed with a second analysis for all 137 antiferromagnets in our tests, so it is as sure as the calculated order and structure."}, "notes": ["These values belong to the calculated collinear order, which may well not be the real one, and another order would have others.", "The values leave out spin–orbit coupling.", "The remaining notes are on the crystal's structure and ground state.", "Nearly all the compounds of Fr from which the hull is built are copies of like elements' compounds, so a missing competing phase is likelier than usual.", "Without a U, the gap in r²SCAN+rVV10 of a compound with moments on an open d shell can be several times too narrow.", "With spin–orbit coupling a gap in r²SCAN+rVV10 is usually too narrow, so it needn't be nearer the real one than the gap without.", "The magnetic orders were compared without spin–orbit coupling, which is strong on Os, and can change which is lowest.", "r²SCAN+rVV10 can choose the wrong magnetic order, or give one to a crystal that really has none."], "caution": "The crystal's structure or ground state is in some doubt; see the notes after the results.", "values": {"is_altermagnet": false, "largest_spin_moment_within_a_sphere_μB": 1.62, "best_other_order_less_best_altermagnet_meV_per_magnetic_atom": -9.7}, "structure": {"cell": {"a": 12.076, "b": 6.277, "c": 12.177, "beta": 102.34}, "sites": [["Fr", "4e", 0, 0.1202, 0.25], ["Os", "4c", 0.25, 0.25, 0], ["Cl", "8f", 0.079, 0.378, 0.8987], ["Cl", "8f", 0.1597, 0.0531, 0.5424], ["Cl", "8f", 0.2166, 0.416, 0.1592]], "relaxed_in": "r²SCAN+rVV10", "starting_structure": "a guess, made by putting other elements into another crystal's structure, with its cell estimated from like compounds, by learned potentials and a fit to DFT's volumes"}, "ground_state": {"method": "r²SCAN+rVV10", "program": "dft", "energy_above_hull_meV_per_atom": 0, "magnetic_order": "antiferromagnetic"}, "notes_on_the_results": {"notes": ["In the calculated order, spins are opposed in all of the Os–Os pairs at 6.28 Å and in half at 6.81 Å. The real crystal's pattern can be another.", "It isn't an altermagnet, since a translation takes one spin's atoms to the other's, which makes the two spins' bands the same at every k-point. Of the orders that were searched, the best altermagnet lies 9.7 meV per Os higher. That compares the best order of each sort on the structure and k-points of the search's rougher runs, and so leaves out what each gains by relaxing.", "The remaining notes are on the crystal's structure and ground state.", "The ground state's band edges weren't searched for again with spin–orbit coupling, so its gap with that may be too wide."]}}